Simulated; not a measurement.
{"material": "Fm-3m Rh₂P(110) on P-4m2 InGaSb₂(100) [zincblende (110)]", "family": "metals on semiconductors and insulators", "design": {"substrate": "InGaSb2", "film": "Rh2P", "fit": 1}, "method": "One abrupt interface between two stoichiometric slabs in vacuum, at 0 K, with the film strained to the substrate. Indices are on the axes of each space group's standard setting. Each crystal was relaxed beforehand in r²SCAN+rVV10 in VASP. The learned potential PET-MAD ranked its faces and endings, and with D3 chose the arrangement, and but for magnetic metals and some other magnets set the film's thinning and inner displacements and each slab's far face, which DFT holds as they are. r²SCAN+rVV10 in our DFT code (PAW, 480 eV, dipole correction) relaxed up to 6 Å on each side of the interface, and the same atoms of each slab alone, for up to three pairs of endings. The values are those of the pair with the highest work of separation less the cost of its two cuts, which is the potential's less what the bare slabs gain in DFT. Band edges are those of the unstrained bulk crystals in HSE06, plus any spin–orbit shift from r²SCAN in VASP, lined up by the atoms' potentials in each slab's middle, and followed to the interface along any field there.", "check_against_measurements": {"summary": "The barriers were compared with published measurements on 249 pairs, whatever face was measured and with a pair's two barriers related by its measured gap, and were 0.45 eV off for electrons and 0.53 for holes (root mean square), with the largest misses on wide gaps. Their differences between two substrates under one metal beat predicting none, though for electrons only narrowly without the gaps of over 5 eV, but those between two metals on one substrate didn't: they were 0.44 eV off against 0.38, though 70% of those measured at 0.2 eV or more had the right sign. The works were compared with those of 62 pairs, mostly from liquid drops on ceramics or glass and then raised by 28% (the median by which the solid metals' calculated surface energies exceed their liquids' measured surface tensions), and were 0.76 J/m² too high on average, most of all on nitrides, SiC and diamond, and their differences were worse than predicting none (1.04 against 0.54 J/m²). The dipole is unchecked. Where two metals' barriers were calculated to differ by 0.65 eV or more, the measured difference was typically a third of that, so a ranking of metals is the calculation's, and may not hold in real contacts. The 25 electron barriers that were calculated at 0.6 eV or less, with 1.5 eV or more for holes, were 0.5 eV too low on average. About a fifth of the library was added after this comparison: most of its magnets, ordered alloys and semimetals, every crystal of over 24 atoms, and those with Pr, Nd or a noble gas. Eleven electron barriers with those metals, seven of them Cr's, were then 0.77 eV off, or 0.43 without Cr on BN, which was 2.2 eV too low. Three more were stopped unfinished.", "properties": {"electron barrier": {"bar": "missed, with an error in a change of substrate of 0.63 eV, against a bar of 0.40 and 1.31 for predicting no change", "least_change_taken_as_resolved": "0.65 eV"}, "hole barrier": {"bar": "missed, with an error in a change of substrate of 0.80 eV, against a bar of 0.40 and 1.71 for predicting no change", "least_change_taken_as_resolved": "0.8 eV"}}, "failed": {"a barrier's change between two metals on one substrate": "an error of 0.44 eV, against a bar of 0.40 and 0.38 for predicting no change", "work of separation": "an error in a change of 1.04 J/m², against a bar of 0.45 and 0.54 for predicting no change"}}, "known_limit": "Against measurements of liquid metals on crystals with a gap, this method's works of separation did worse than predicting no change. They are those of ideal, clean faces, and can be many times the measured ones, above all on diamond, SiC and nitrides.", "warnings": ["Under this face, InGaSb₂'s ordered cell has planes with unlike shares of In and Ga, where a random alloy's are alike. So its bare levels and the values belong to this ordering and ending, and needn't be the alloy's.", "InGaSb₂ is a small ordered cell, which stands for a crystal whose mixed atoms are usually disordered. Its gap and band edges may differ from a random one's by a few tenths of an eV.", "Nothing tests how far the two crystals would react in time, or whether this interface could be grown. Other faces, endings or oxygen contents can give very different values."], "caution": "Some of these results are doubtful; see the notes after them.", "substrate": {"formula": "InGaSb2", "space_group": "P-4m2", "lattice_lengths_A": [4.445, 4.445, 6.388], "face": "(100)", "cells_in_the_ending": 1, "outer_planes_before_relaxing": "InSb, GaSb at 2.2 Å", "on_the_relaxed_bare_face": "each element's outermost atom lies at a depth of 0.0 Å for Sb, 0.7 Å for In and 2.4 Å for Ga", "hse06_gap_eV": 0.11, "r2scan_rvv10_gap_without_spin_orbit_coupling_eV": 0.06, "spin_orbit_coupling_included": true, "bare_ionisation_energy_eV": 4.44, "bare_electron_affinity_eV": 4.33}, "film": {"formula": "Rh2P", "space_group": "Fm-3m", "lattice_lengths_A": [5.498, 5.498, 5.498], "face": "(110)", "cells_in_the_ending": 1, "outer_planes_before_relaxing": "Rh₂P, Rh₂P at 1.9 Å", "on_the_relaxed_bare_face": "each element's outermost atom lies at a depth of 0.0 Å for Rh and 0.0 Å for P", "note": "The lattice lengths are the unstrained crystal's, and the bare levels the strained film's.", "bare_work_function_eV": 4.88}, "fit": "4 cells of Rh₂P(110) on 3 of InGaSb₂(100), with [1-10] along [011], in 85.2 Å² and 132 atoms; the film is strained by +0.6% and −1.0% in the plane and +0.2% along its normal", "values": {"electron_barrier_eV": 0.03, "hole_barrier_eV": 0.09, "work_of_separation_J_per_m2": 1.85, "shortest_distance_across_A": 2.57, "interface_dipole_eV": 0.52}, "standard_errors": {"electron_barrier_eV": 0.2, "hole_barrier_eV": 0.2, "interface_dipole_eV": 0.2}, "definitions": {"electron_barrier_eV": "The substrate's conduction edge less the Fermi level.", "hole_barrier_eV": "The Fermi level less the substrate's valence edge.", "work_of_separation_J_per_m2": "The energy to part the interface into two relaxed slabs, with the film still strained.", "shortest_distance_across_A": "The shortest distance between an atom of the substrate and one of the film.", "interface_dipole_eV": "How far joining raises the film's levels against the substrate's, from where a common vacuum level puts them.", "standard_errors": "Rough allowances for tied endings, a field in a slab, charge in r²SCAN's bands or a semimetal's gap on the k-mesh. They aren't statistical, and leave out the method's own error."}, "search": ["the learned potential PET-MAD, with D3's dispersion, relaxed 32 placings of 2 pairs of endings, and has a work of separation of 1.93 J/m² for this one", "InGaSb₂ ends, before relaxing and in one cell of its face, in InSb, GaSb at 2.2 Å", "Rh₂P ends, before relaxing and in one cell of its face, in Rh₂P, Rh₂P at 1.9 Å", "InGaSb₂'s indices are on its ordered cell's axes, and its (100) is the (110) face of its parent zincblende"], "other_endings": ["in the same DFT with InGaSb₂ ending in GaSb, InSb at 2.2 Å, which ranks 0.23 J/m² behind: electron barrier 0.04 eV, hole barrier 0.07 eV, dipole +0.36 eV and work of separation 1.62 J/m², with a bare ionisation energy of 4.59 eV for InGaSb₂ and Rh–Ga nearest across (its joined cell's furthest atom, of Sb, moved 1.13 Å; less sure, for charge in r²SCAN's own bands)"], "bonding": "shortest distance across 2.57 Å (Rh–Sb, the film's atom first); contacts within 1.17 times their covalent radii and 0.7 Å of both atoms' shortest: Rh–Sb 9.4 per nm² at 2.57–2.78 Å, Rh–In 9.4 per nm² at 2.60–2.82 Å", "structure": {"cell_A": [[4.445, 6.388, 0.0], [-8.889, 6.388, 0.0], [0.0, 0.0, 46.08]], "symbols": "Ga Sb In Sb Ga Sb In Sb Ga Sb In Sb Ga Sb In Sb Ga Sb In Sb Ga Sb In Sb Ga Sb In Sb Ga Sb In Sb Ga Sb In Sb Ga Sb In Sb Ga Sb In Sb Ga Sb In Sb Ga Sb In Sb Ga Sb In Sb Ga Sb In Sb Rh Rh P Rh Rh P Rh Rh P Rh Rh P Rh Rh P Rh Rh P Rh Rh P Rh Rh P Rh Rh P Rh Rh P Rh Rh P Rh Rh P Rh Rh P Rh Rh P Rh Rh P Rh Rh P Rh Rh P Rh Rh P Rh Rh P Rh Rh P Rh Rh P Rh Rh P Rh Rh P Rh Rh P", "substrate_atoms": 60, "positions_from_the_learned_potential_A": [[-2.23, 9.15, 7.82], [-4.45, 7.95, 6.96], [-4.44, 6.47, 9.4], [-2.22, 11.12, 9.56], [-2.22, 9.58, 11.72], [-4.44, 8.1, 11.72], [-4.44, 6.39, 13.95], [-2.22, 11.07, 13.95], [-2.22, 9.58, 16.17], [-4.44, 8.1, 16.17], [-4.44, 6.39, 18.39], [-2.22, 11.07, 18.39], [-2.22, 9.58, 20.61], [-4.44, 8.1, 20.61], [-4.46, 6.23, 22.68], [-2.34, 11.11, 22.76], [-2.27, 9.36, 24.72], [-4.54, 8.0, 24.81], [-5.05, 6.44, 27.03], [-2.29, 10.54, 27.07], [-6.67, 9.15, 7.82], [-0.0, 1.56, 6.96], [0.0, 0.08, 9.4], [2.22, 4.74, 9.56], [2.22, 3.19, 11.72], [0.0, 1.71, 11.72], [0.0, 0.0, 13.95], [2.22, 4.68, 13.95], [2.22, 3.19, 16.17], [0.0, 1.71, 16.17], [0.0, 0.0, 18.39], [2.22, 4.68, 18.39], [2.22, 3.19, 20.61], [0.0, 1.71, 20.61], [-0.06, 0.15, 22.97], [2.27, 4.67, 22.91], [-6.65, 9.58, 25.16], [-0.01, 1.75, 25.35], [-8.34, 6.93, 27.94], [-6.13, 10.08, 27.93], [-2.23, 2.76, 7.82], [-0.0, 7.95, 6.96], [0.0, 6.47, 9.4], [-2.22, 4.74, 9.56], [-2.22, 3.19, 11.72], [-0.0, 8.1, 11.72], [-0.0, 6.39, 13.95], [-2.22, 4.68, 13.95], [-2.22, 3.19, 16.17], [-0.0, 8.1, 16.17], [-0.0, 6.39, 18.39], [-2.22, 4.68, 18.39], [-2.22, 3.19, 20.61], [-0.0, 8.1, 20.61], [0.05, 6.34, 22.79], [-2.17, 4.65, 22.84], [-2.22, 3.33, 25.17], [0.08, 8.14, 24.93], [-0.78, 7.49, 27.49], [-2.37, 5.15, 27.21], [-4.87, 9.23, 39.12], [-0.44, 1.24, 39.11], [-7.1, 8.44, 39.09], [0.67, 2.85, 37.2], [-5.99, 7.63, 37.2], [-1.55, 2.04, 37.24], [-7.1, 6.04, 35.29], [1.78, 4.44, 35.29], [-7.1, 8.43, 35.28], [0.68, 2.83, 33.34], [-5.99, 7.64, 33.32], [-1.54, 2.04, 33.36], [-7.12, 6.04, 31.38], [-0.44, 1.24, 31.39], [-7.11, 8.44, 31.37], [0.7, 2.87, 29.45], [-5.95, 7.67, 29.3], [-1.57, 2.05, 29.52], [-0.43, 6.04, 39.12], [-4.88, 4.43, 39.11], [-2.66, 5.24, 39.09], [-3.77, 6.04, 37.2], [-1.55, 4.43, 37.2], [-5.99, 5.24, 37.24], [-2.65, 2.84, 35.29], [-2.66, 7.63, 35.29], [-2.66, 5.24, 35.28], [-3.77, 6.05, 33.35], [-1.55, 4.43, 33.37], [-6.0, 5.24, 33.37], [-2.65, 2.86, 31.47], [-4.86, 4.41, 31.46], [-2.64, 5.23, 31.41], [-3.75, 6.03, 29.43], [-1.52, 4.38, 29.49], [-5.92, 5.25, 29.65], [-7.1, 6.04, 39.12], [1.79, 4.43, 39.11], [-4.88, 11.63, 39.09], [2.89, 6.04, 37.2], [-3.77, 10.82, 37.2], [0.68, 5.24, 37.24], [-4.88, 9.23, 35.29], [-0.44, 1.25, 35.29], [-4.88, 11.63, 35.28], [2.9, 6.04, 33.35], [-3.77, 10.83, 33.33], [0.68, 5.23, 33.38], [-4.88, 9.25, 31.38], [1.78, 4.44, 31.44], [-4.9, 11.63, 31.36], [2.87, 6.0, 29.42], [-3.82, 10.78, 29.22], [0.62, 5.27, 29.58], [-2.65, 2.84, 39.12], [-2.66, 7.63, 39.11], [-0.43, 8.44, 39.09], [-1.55, 9.24, 37.2], [0.68, 7.63, 37.2], [-3.77, 8.43, 37.24], [-0.43, 6.04, 35.29], [-4.88, 4.44, 35.29], [-0.43, 8.43, 35.28], [-1.55, 9.23, 33.35], [0.68, 7.63, 33.36], [-3.77, 8.44, 33.35], [-0.46, 6.03, 31.48], [-2.63, 7.63, 31.43], [-0.42, 8.43, 31.4], [-1.58, 9.26, 29.36], [0.73, 7.59, 29.58], [-3.72, 8.39, 29.57]], "relaxed_positions_A": [[-2.23, 9.15, 7.82], [-4.45, 7.95, 6.96], [-4.44, 6.47, 9.4], [-2.22, 11.12, 9.56], [-2.22, 9.58, 11.72], [-4.44, 8.1, 11.72], [-4.44, 6.39, 13.95], [-2.22, 11.07, 13.95], [-2.22, 9.58, 16.17], [-4.44, 8.1, 16.17], [-4.44, 6.39, 18.39], [-2.22, 11.07, 18.39], [-2.22, 9.58, 20.61], [-4.44, 8.1, 20.61], [-4.46, 6.23, 22.7], [-2.34, 11.1, 22.76], [-2.27, 9.34, 24.7], [-4.55, 8.0, 24.82], [-5.02, 6.41, 27.02], [-2.28, 10.52, 27.04], [-6.67, 9.15, 7.82], [-0.0, 1.56, 6.96], [0.0, 0.08, 9.4], [2.22, 4.74, 9.56], [2.22, 3.19, 11.72], [0.0, 1.71, 11.72], [0.0, 0.0, 13.95], [2.22, 4.68, 13.95], [2.22, 3.19, 16.17], [0.0, 1.71, 16.17], [0.0, 0.0, 18.39], [2.22, 4.68, 18.39], [2.22, 3.19, 20.61], [0.0, 1.71, 20.61], [-0.04, 0.15, 22.97], [2.27, 4.68, 22.9], [-6.66, 9.61, 25.17], [0.0, 1.73, 25.35], [-8.33, 6.92, 27.95], [-6.13, 10.08, 27.91], [-2.23, 2.76, 7.82], [-0.0, 7.95, 6.96], [0.0, 6.47, 9.4], [-2.22, 4.74, 9.56], [-2.22, 3.19, 11.72], [0.0, 8.1, 11.72], [0.0, 6.39, 13.95], [-2.22, 4.68, 13.95], [-2.22, 3.19, 16.17], [0.0, 8.1, 16.17], [0.0, 6.39, 18.39], [-2.22, 4.68, 18.39], [-2.22, 3.19, 20.61], [0.0, 8.1, 20.61], [0.05, 6.36, 22.8], [-2.16, 4.66, 22.84], [-2.18, 3.36, 25.17], [0.11, 8.17, 24.92], [-0.75, 7.51, 27.48], [-2.33, 5.15, 27.22], [-4.89, 9.24, 39.15], [-0.45, 1.25, 39.14], [-7.12, 8.44, 39.12], [0.66, 2.85, 37.23], [-6.01, 7.63, 37.23], [-1.56, 2.05, 37.27], [-7.11, 6.04, 35.32], [1.77, 4.44, 35.32], [-7.12, 8.44, 35.31], [0.67, 2.83, 33.35], [-6.0, 7.64, 33.33], [-1.55, 2.04, 33.37], [-7.14, 6.05, 31.38], [-0.47, 1.24, 31.38], [-7.12, 8.45, 31.36], [0.69, 2.87, 29.44], [-5.96, 7.67, 29.27], [-1.58, 2.05, 29.5], [-0.44, 6.04, 39.15], [-4.9, 4.44, 39.14], [-2.67, 5.25, 39.12], [-3.79, 6.05, 37.23], [-1.56, 4.44, 37.23], [-6.01, 5.24, 37.27], [-2.67, 2.85, 35.32], [-2.67, 7.64, 35.32], [-2.67, 5.25, 35.31], [-3.77, 6.05, 33.36], [-1.56, 4.44, 33.4], [-6.02, 5.25, 33.39], [-2.67, 2.86, 31.48], [-4.88, 4.42, 31.48], [-2.67, 5.24, 31.42], [-3.75, 6.03, 29.44], [-1.51, 4.37, 29.52], [-5.93, 5.26, 29.68], [-7.11, 6.04, 39.15], [1.77, 4.44, 39.14], [-4.89, 11.64, 39.12], [2.88, 6.05, 37.23], [-3.78, 10.83, 37.23], [0.66, 5.24, 37.27], [-4.89, 9.24, 35.32], [-0.45, 1.25, 35.32], [-4.89, 11.63, 35.31], [2.9, 6.04, 33.36], [-3.79, 10.84, 33.34], [0.67, 5.24, 33.39], [-4.89, 9.26, 31.37], [1.76, 4.45, 31.44], [-4.92, 11.63, 31.33], [2.85, 6.0, 29.39], [-3.83, 10.78, 29.2], [0.6, 5.28, 29.57], [-2.67, 2.85, 39.15], [-2.67, 7.63, 39.14], [-0.45, 8.44, 39.12], [-1.57, 9.24, 37.23], [0.66, 7.63, 37.23], [-3.78, 8.44, 37.27], [-0.45, 6.04, 35.32], [-4.9, 4.44, 35.32], [-0.45, 8.44, 35.31], [-1.57, 9.24, 33.38], [0.65, 7.64, 33.38], [-3.79, 8.45, 33.37], [-0.48, 6.03, 31.49], [-2.64, 7.65, 31.44], [-0.44, 8.44, 31.41], [-1.59, 9.28, 29.34], [0.73, 7.58, 29.61], [-3.71, 8.38, 29.57]], "largest_force_eV_per_A": 0.015}, "notes_on_the_results": {"warnings": ["r²SCAN inverts InGaSb₂'s bands, at least with spin–orbit coupling, so its shifts are those of its p and s levels at Γ, which were told apart once beforehand. Its edges are less sure for that.", "The Fermi level has reached r²SCAN's own conduction band, whose carriers hold it back, so the barriers are less sure. The edges are read just behind the relaxed atoms.", "The joined cell has rearranged, moving an atom of In in InGaSb₂ by 1.4 Å, and another search could end elsewhere.", "The crystals have begun to react or mix, and the values include that. These atoms have lost at least half of their shortest bonds to their own crystal, and are bonded to the other: 1 Sb of InGaSb₂ (from In to Rh)."]}, "run_times": ["structure search with the learned potential PET-MAD and D3 (132 atoms): 321 s on 16 vCPUs (AMD EPYC).", "r²SCAN+rVV10 potentials and edges of a bulk crystal in our DFT code (4 atoms): 4 s on 16 vCPUs (AMD EPYC).", "HSE06 band edges of a bulk crystal in our DFT code (4 atoms): 6 s on 16 vCPUs (AMD EPYC).", "r²SCAN+rVV10 relaxation of a slab in our DFT code, 5 runs (60 to 132 atoms): 46 to 333 s each on 16 vCPUs (AMD EPYC, Intel Xeon).", "r²SCAN+rVV10 single point of a slab in our DFT code, 5 runs (60 to 132 atoms): 65 to 722 s each on 16 vCPUs (AMD EPYC, Intel Xeon)."]}